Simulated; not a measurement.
{"property": "segregation of a dopant, solute or vacancy to a planar fault", "host": "BN", "host_structure": "zinc-blende", "fault": "intrinsic stacking fault on (1 1 1)", "guest": "C on a site of B, at a charge of +1", "series": ["Guests on sites of B at the intrinsic stacking fault on (1 1 1) in zinc-blende BN"], "definition": "A segregation energy is that of the cell with the guest at a site, less that with it at the reference, 10.7 Å from the fault's middle. A negative one means that the fault binds the guest. The cell has a uniform background of opposite charge, and no free carriers. The record is for this charge alone, which needn't be the stable one. The fault is polar: in r²SCAN an electron's potential energy steps by +0.083 eV across it, as the height rises towards the cation face. So a positive guest lies 0.083 eV higher anywhere below the fault, until free carriers screen the step. Its energies are shifted to count from the crystal on the other side, with the repeated cell's own field taken out. Every method takes r²SCAN's step, so they agree more than they otherwise would.", "method": "r²SCAN, with plane waves and PAW, in a fixed periodic cell of 264 sites, in which the faults lie 23 Å apart and the guest 8.8 Å from its images. The learned potential PET-MAD, which knows no charge, relaxed 24 starts, with the guest or its neighbours pushed off each site. r²SCAN relaxed every atom, from each ideal site, shaken and without symmetry. The plane waves faded out smoothly about a cutoff of 510 eV, with Gaussian smearing of 0.01 eV, and energies are taken to zero width. The k-mesh was 3×3×1, shifted off Γ. The DFT code's search for lower electronic states ran on each final structure, and included magnetic ones. HSE06 and PBEsol repeated the main sites as single points on r²SCAN's structures, at 480 and 480 eV. The structures were scaled by 0.999 for PBEsol, which brings the pure host to that functional's own volume. There is no spin–orbit coupling, and no vibration or temperature. Neighbours are listed out to 1.91 Å, or to 1.22 times the nearest one's distance if that is more.", "known_errors": "No segregation energy has been checked against a measurement. Wider or longer cells moved ten guests' energies by 0.003 eV (3%) on average, and at most by 0.019. A search with about three times the starts, and harder shakes, changed one of 32 cases drawn at random by over 0.01 eV: an interstitial H, by 0.08. None of those guests had a lone pair.", "segregation_energy_on_the_site_nearest_the_fault's_middle_eV": {"r2SCAN": 0.052, "HSE06": 0.055, "PBEsol": 0.051}, "agreement": "The methods agree on the sign. They span 0.004, or 8% of their mean size.", "lowest_site_near_the_fault": {"height_ang": 2.36, "segregation_energy_eV": {"r2SCAN": -0.025, "HSE06": -0.028, "PBEsol": -0.025}}, "sites": [{"height_ang": 0.26, "segregation_energy_eV": {"r2SCAN": 0.052, "HSE06": 0.055, "PBEsol": 0.051}, "r2SCAN": {"without_the_guest": {"stacking": "hexagonal", "neighbours_ang": "3 N at 1.566, 1 N at 1.574", "bader_charge_e": 2.26}, "neighbours_ang": "3 N at 1.505, 1 N at 1.520", "move_off_the_site_ang": 0.0, "bader_charge_e": 1.1, "gap_on_a_mesh_that_misses_the_band_edges_eV": 5.28}}, {"height_ang": -1.84, "segregation_energy_eV": {"r2SCAN": 0.119, "HSE06": 0.125, "PBEsol": 0.117}, "r2SCAN": {"without_the_guest": {"stacking": "hexagonal", "neighbours_ang": "3 N at 1.564, 1 N at 1.575", "bader_charge_e": 2.26}, "neighbours_ang": "3 N at 1.507, 1 N at 1.521", "move_off_the_site_ang": 0.0, "bader_charge_e": 1.09, "gap_on_a_mesh_that_misses_the_band_edges_eV": 5.12}}, {"height_ang": 2.36, "segregation_energy_eV": {"r2SCAN": -0.025, "HSE06": -0.028, "PBEsol": -0.025}, "r2SCAN": {"without_the_guest": {"stacking": "cubic", "neighbours_ang": "4 N at 1.564", "bader_charge_e": 2.27}, "neighbours_ang": "4 N at 1.504", "move_off_the_site_ang": 0.01, "bader_charge_e": 1.11, "gap_on_a_mesh_that_misses_the_band_edges_eV": 5.2}}, {"height_ang": -3.93, "segregation_energy_eV": {"r2SCAN": 0.083}, "r2SCAN": {"without_the_guest": {"stacking": "cubic", "neighbours_ang": "4 N at 1.563", "bader_charge_e": 2.26}, "neighbours_ang": "4 N at 1.506", "move_off_the_site_ang": 0.01, "bader_charge_e": 1.1, "gap_on_a_mesh_that_misses_the_band_edges_eV": 4.96}}, {"height_ang": -10.18, "segregation_energy_eV": {"r2SCAN": 0.082}, "r2SCAN": {"without_the_guest": {"stacking": "cubic", "neighbours_ang": "4 N at 1.563", "bader_charge_e": 2.26}, "neighbours_ang": "4 N at 1.506", "move_off_the_site_ang": 0.01, "bader_charge_e": 1.1, "gap_on_a_mesh_that_misses_the_band_edges_eV": 4.77}}, {"height_ang": 10.7, "role": "the reference", "stands_at_eV": 0.0, "r2SCAN": {"without_the_guest": {"stacking": "cubic", "neighbours_ang": "4 N at 1.563", "bader_charge_e": 2.26}, "neighbours_ang": "4 N at 1.506", "move_off_the_site_ang": 0.01, "bader_charge_e": 1.1, "gap_on_a_mesh_that_misses_the_band_edges_eV": 4.79}}], "clean_fault_r2SCAN": {"energy_mJ_per_m2": 208, "expansion_along_the_normal_ang": 0.037, "volume_for_each_site_ang3": 5.89}, "perfect_crystal_r2SCAN": {"space_group": "F-43m (216)", "unstrained_cell_to_which_the_indices_refer": {"a_ang": 3.61, "b_ang": 3.61, "c_ang": 3.61, "alpha": 90.0, "beta": 90.0, "gamma": 90.0}, "bulk_modulus_at_fixed_shape_and_sites_GPa": 391, "unstrained_gap_eV": 5.0}, "structures_r2SCAN": {"about": "The atoms are those nearest the guest, in Å from it, with z along the fault's normal.", "cell_ang": [[7.657, -4.421, 0.0], [0.0, 8.842, 0.0], [0.0, 0.0, 22.962]], "at_a_height_of_0.26_ang": ["C 0.000 0.000 0.000", "N -1.227 -0.709 -0.508", "N 0.000 1.417 -0.508", "N 1.227 -0.709 -0.508", "N 0.000 0.000 1.520", "B 1.297 2.208 0.017", "B 2.560 0.020 0.017", "B -1.263 -2.227 0.017", "B 1.263 -2.227 0.017", "B -2.560 0.020 0.017", "B -1.297 2.208 0.017", "B -1.295 -0.747 2.096", "B 0.000 1.495 2.096", "B 1.295 -0.747 2.096", "B -1.267 -0.731 -2.125", "B 0.000 1.463 -2.125", "B 1.267 -0.731 -2.125", "N 0.000 0.000 -2.635"], "at_the_reference": ["C 0.000 0.000 0.000", "N 0.000 0.000 1.504", "N 1.230 0.710 -0.503", "N 0.000 -1.420 -0.503", "N -1.230 0.710 -0.503", "B 1.263 2.227 0.013", "B 2.560 -0.019 0.013", "B -1.297 -2.208 0.013", "B 1.297 -2.208 0.013", "B -2.560 -0.019 0.013", "B -1.263 2.227 0.013", "B -1.295 -0.748 2.080", "B 1.295 -0.748 2.080", "B 0.000 1.496 2.080", "B 1.265 0.730 -2.108", "B 0.000 -1.461 -2.108", "B -1.265 0.730 -2.108"]}, "run_times": ["r²SCAN relaxation of the perfect crystal, in the DFT code (2 atoms): 6 s on 8 vCPUs (AMD EPYC).", "r²SCAN relaxation of a fault, with single points of it and of the perfect crystal, in the DFT code, 2 runs (22 to 46 atoms): 34 to 106 s each on 16 vCPUs (AMD EPYC).", "a search of a guest's sites and forms on the learned potential PET-MAD (264 atoms): 197 s on 16 vCPUs (Intel Xeon).", "r²SCAN runs of the wide cell without a guest, in the DFT code, 2 runs (264 atoms): 20 to 66 s each on 16 vCPUs (AMD EPYC).", "r²SCAN relaxation and single point of a guest at one site, in the DFT code, 6 runs (264 atoms): 218 to 476 s each on 16 vCPUs (AMD EPYC, Intel Xeon).", "HSE06 single points on r²SCAN's structures, in the DFT code (264 atoms): 64 s on one H100.", "PBEsol search for the perfect crystal's volume, in the DFT code (2 atoms): 4 s on 8 vCPUs (AMD EPYC).", "PBEsol single points on r²SCAN's structures, in the DFT code, 4 runs (264 atoms): 145 to 207 s each on 16 vCPUs (AMD EPYC 9755, Intel Xeon)."]}